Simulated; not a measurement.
{"formula": "La2(SO4)3", "space_group": "C2/c", "property": "effective masses", "method": {"name": "r²SCAN without spin–orbit coupling or phonons, as the bare bands' conductivity masses, averaged over each edge's carriers at 300 K", "program": "The DFT code and BoltzTraP2 26.3.1"}, "notes": ["A carrier's mass is the harmonic mean over directions.", "The distance to the next band is the least at one k-point, among the states within 0.1 eV of the edge.", "A density-of-states mass gives the effective density of states at 300 K, and can lie under the conductivity mass where a band isn't parabolic.", "Values are capped at 50 mₑ. A heavier mass is only rough, and the interpolation's noise can make it far too light.", "Coordinates of k are in the reciprocal axes of the conventional cell.", "The remaining notes are on the crystal's structure and ground state.", "The gap in r²SCAN is typically 20 to 30% too narrow, by our tests."], "caution": "Some of these results are doubtful; see the notes after them.", "values": {"electron_mass_mₑ": 23, "electron_masses_by_direction_mₑ": {"along c": 9.6, "along b": 41, "normal to the bc plane": "over 50"}, "electron_density_of_states_mass_mₑ": 17, "effective_density_of_conduction_states_at_300_K_per_cm3": 1.7e+21, "conduction_bottom_at": "zone-boundary point k = (1, 0, 0)", "distance_to_the_next_conduction_band_eV": 0.0, "hole_mass_mₑ": 12, "hole_masses_by_direction_mₑ": {"at 22° from the normal to the ab plane": 7.2, "at 6° from [10−1]": 10, "along b": "over 50"}, "hole_density_of_states_mass_mₑ": 14, "effective_density_of_valence_states_at_300_K_per_cm3": 1.3e+21, "valence_top_at": "near k = (0.04, 0.48, −0.04)", "distance_to_the_next_valence_band_eV": 0.0}, "structure": {"cell": {"a": 21.869, "b": 6.804, "c": 7.08, "beta": 107.32}, "sites": [["La", "8f", 0.1316, 0.1497, 0.1309], ["S", "4e", 0, 0.1637, 0.25], ["S", "8f", 0.1837, 0.3131, 0.6792], ["O", "8f", 0.0218, 0.2818, 0.1092], ["O", "8f", 0.0554, 0.0353, 0.3526], ["O", "8f", 0.1482, 0.4978, 0.6266], ["O", "8f", 0.1532, 0.1897, 0.8024], ["O", "8f", 0.1776, 0.193, 0.4997], ["O", "8f", 0.2494, 0.1505, 0.2117]], "relaxed_in": "r²SCAN", "starting_structure": "a guess, made by putting other elements into another crystal's structure, and relaxing or resizing it with learned potentials"}, "ground_state": {"method": "r²SCAN", "program": "dft", "energy_above_hull_meV_per_atom": 0, "magnetic_order": "none"}, "notes_on_the_results": {"notes": ["Electrons, whose edge lies at the zone-boundary point k = (1, 0, 0): 9.57 mₑ along c, 40.6 along b and 590 normal to the bc plane, with a harmonic mean of 22.9. Their density-of-states mass, with all bands and valleys, is 16.7 mₑ. At the edge's own wavevector, the next band lies 0.02 eV higher. Among the states within 0.1 eV of the edge, that vertical distance falls to zero.", "Holes, whose edge lies at a point near k = (0.04, 0.48, −0.04): 7.24 mₑ at 22° from the normal to the ab plane, 10.4 at 6° from [10−1] and 50 along b, with a harmonic mean of 11.8. Their density-of-states mass, with all bands and valleys, is 13.9 mₑ. At the edge's own wavevector, the next band lies 0.05 eV lower. Among the states within 0.1 eV of the edge, that vertical distance falls to zero.", "HSE06 puts the conduction bottom at zone-boundary point k = (1, 0, −0.5), so the electrons' masses may differ from these.", "The remaining notes are on the crystal's structure and ground state.", "Learned potentials relaxed some other structures of this formula and put them higher, and DFT didn't calculate them, so one may still be lower."], "on_the_method": {"known_error": "We have no test on bands as narrow as its electrons' and holes', whose masses depend strongly on the functional, and whose real carriers often hop as small polarons."}}, "run_times": {"this_property": ["r²SCAN single point with band energies, 5 runs (34 atoms, 20 k-points): from 16 s (bands at 32 k-points) to 90 s (bands at 320 k-points) on 16 vCPUs (AMD EPYC), summing to 4.3 min.", "r²SCAN single point with band energies (34 atoms, 20 k-points, bands at 2 k-points): 16 s on 4 vCPUs (AMD EPYC).", "BoltzTraP2, band interpolation and Boltzmann transport (34 atoms, 39 bands, 395 irreducible k-points): 8 s on 4 vCPUs (Intel Xeon).", "Together these used 71 vCPU-minutes."]}}